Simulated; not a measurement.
{"material": "R-3m RbDyO₂(0001) on P-4m2 InGaSb₂(112) [zincblende (110)]", "family": "junctions of semiconductors and insulators", "design": {"substrate": "InGaSb2", "film": "RbDyO2", "fit": 1}, "method": "One abrupt interface between two stoichiometric slabs in vacuum, at 0 K, with the film strained to the substrate. Indices are on the axes of each space group's standard setting. Each crystal was relaxed beforehand in r²SCAN+rVV10 in VASP. The learned potential PET-MAD ranked its faces and endings, and with D3 chose the arrangement, and but for magnetic metals and some other magnets set the film's thinning and inner displacements and each slab's far face, which DFT holds as they are. r²SCAN+rVV10 in our DFT code (PAW, 480 eV, dipole correction) relaxed up to 6 Å on each side of the interface, and the same atoms of each slab alone, for up to three pairs of endings. The values are those of the pair with the highest work of separation less the cost of its two cuts, which is the potential's less what the bare slabs gain in DFT. Band edges are those of the unstrained bulk crystals in HSE06, plus any spin–orbit shift from r²SCAN in VASP, lined up by the atoms' potentials in each slab's middle, and followed to the interface along any field there.", "check_against_measurements": {"summary": "The valence offsets were compared with published measurements on 103 pairs, whatever face was measured, and the conduction offsets on 40, many of them derived from measured gaps. They were 0.91 and 0.93 eV off (root mean square). Half of the valence offsets were within 0.38 eV, but 19 missed by over 1 eV, and the worst by 3.9 eV. Sorted afterwards, those with a face that is said to be made neutral by a partly filled plane, or with a warning of a field, did no better than predicting no change, and those with a gap of over 6 eV were about 1.2 eV off. The work and the dipole are unchecked. About a fifth of the library was added after this comparison: most of its magnets, ordered alloys and semimetals, every crystal of over 24 atoms, and those with Pr, Nd or a noble gas.", "properties": {"valence offset": {"bar": "missed, with a mean error in a change of 0.92 eV, against a bar of 0.35 and 1.76 for predicting no change", "least_change_taken_as_resolved": "0.95 eV"}, "conduction offset": {"bar": "missed, with a mean error in a change of 0.70 eV, against a bar of 0.35 and 1.42 for predicting no change", "least_change_taken_as_resolved": "0.95 eV"}}}, "known_limit": "Where our DFT code holds a lanthanide's 4f shell in the core, it uses pslibrary's PAW files with an added f projector. That projector was set by agreement with VASP, so a repeat in VASP isn't wholly independent.", "warnings": ["The 4f electrons of Dy are held in the core, as for a trivalent atom, by pslibrary's PAW files with an added f projector that was set by agreement with VASP.", "InGaSb₂ is a small ordered cell, which stands for a crystal whose mixed atoms are usually disordered. Its gap and band edges may differ from a random one's by a few tenths of an eV.", "Nothing tests how far the two crystals would react in time, or whether this interface could be grown. Other faces, endings or oxygen contents can give very different values."], "caution": "Some of these results are doubtful; see the notes after them.", "substrate": {"formula": "InGaSb2", "space_group": "P-4m2", "lattice_lengths_A": [4.445, 4.445, 6.388], "face": "(112)", "cells_in_the_ending": 1, "outer_planes_before_relaxing": "InGaSb₂, InGaSb₂ at 2.3 Å", "on_the_relaxed_bare_face": "each element's outermost atom lies at a depth of 0.0 Å for Sb, 0.8 Å for In and 0.9 Å for Ga", "hse06_gap_eV": 0.11, "r2scan_rvv10_gap_without_spin_orbit_coupling_eV": 0.06, "spin_orbit_coupling_included": true, "bare_ionisation_energy_eV": 4.49, "bare_electron_affinity_eV": 4.38}, "film": {"formula": "RbDyO2", "space_group": "R-3m", "lattice_lengths_A": [3.466, 3.466, 19.428], "face": "(0001)", "cells_in_the_ending": 2, "outer_planes_before_relaxing": "Rb, O₂ at 2.1 Å", "on_the_relaxed_bare_face": "each element's outermost atom lies at a depth of 0.0 Å for Rb, 1.7 Å for O and 2.8 Å for Dy", "note": "The lattice lengths are the unstrained crystal's, and the bare levels the strained film's.", "hse06_gap_eV": 5.04, "r2scan_rvv10_gap_without_spin_orbit_coupling_eV": 4.04, "spin_orbit_coupling_included": true, "bare_ionisation_energy_eV": 2.55, "bare_electron_affinity_eV": -2.48}, "fit": "10 cells of RbDyO₂(0001) on 2 of InGaSb₂(112), with [1-100] along [1-10], in 112.7 Å² and 200 atoms; the film is strained by +4.7% and +3.4% in the plane and −2.3% along its normal", "values": {"valence_offset_eV": -0.42, "conduction_offset_eV": 4.5, "work_of_separation_J_per_m2": 0.29, "shortest_distance_across_A": 3.7, "interface_dipole_eV": -2.37, "alignment": "straddling (type I), with the lower conduction edge in InGaSb₂ and the higher valence edge in InGaSb₂"}, "standard_errors": {"valence_offset_eV": 0.2, "conduction_offset_eV": 0.2, "interface_dipole_eV": 0.2}, "definitions": {"valence_offset_eV": "The film's valence edge less the substrate's.", "conduction_offset_eV": "The film's conduction edge less the substrate's.", "work_of_separation_J_per_m2": "The energy to part the interface into two relaxed slabs, with the film still strained.", "shortest_distance_across_A": "The shortest distance between an atom of the substrate and one of the film.", "interface_dipole_eV": "How far joining raises the film's levels against the substrate's, from where a common vacuum level puts them.", "standard_errors": "Rough allowances for tied endings, a field in a slab, charge in r²SCAN's bands or a semimetal's gap on the k-mesh. They aren't statistical, and leave out the method's own error."}, "search": ["the learned potential PET-MAD, with D3's dispersion, relaxed 32 placings, and has a work of separation of 0.43 J/m² for this one", "InGaSb₂ ends, before relaxing and in one cell of its face, in InGaSb₂, InGaSb₂ at 2.3 Å", "RbDyO₂(0001) is made neutral by a partly filled outer plane, and ends, before relaxing and in 2 cells of its face, in Rb, O₂ at 2.1 Å", "InGaSb₂'s indices are on its ordered cell's axes, and its (112) is the (110) face of its parent zincblende", "the potential has no spin, and was given Y in place of Dy"], "other_endings": [], "bonding": "shortest distance across 3.70 Å (Rb–Sb, the film's atom first); contacts within 1.17 times their covalent radii and 0.7 Å of both atoms' shortest: Rb–Sb 7.1 per nm² at 3.70–4.04 Å, Rb–Ga 1.8 per nm² at 3.77–3.97 Å, Rb–In 1.8 per nm² at 3.79–3.97 Å", "structure": {"cell_A": [[6.286, 0.0, 0.0], [0.0, 17.924, 0.0], [0.0, 0.0, 56.0]], "symbols": "Sb In Ga Sb Sb In Ga Sb Sb In Ga Sb Sb In Ga Sb Sb In Ga Sb Sb In Ga Sb Sb In Ga Sb Sb In Ga Sb Sb In Ga Sb Sb In Ga Sb Sb In Ga Sb Sb In Ga Sb Sb In Ga Sb Sb In Ga Sb Sb In Ga Sb Sb In Ga Sb Sb In Ga Sb Sb In Ga Sb Sb In Ga Sb Sb In Ga Sb Rb O O Dy Dy O O Rb Rb O O Dy Dy O O Rb Rb O O Dy Dy O O Rb Rb O O Dy Dy O O Rb Rb O O Dy Dy O O Rb Rb O O Dy Dy O O Rb Rb O O Dy Dy O O Rb Rb O O Dy Dy O O Rb Rb O O Dy Dy O O Rb Rb O O Dy Dy O O Rb Rb O O Dy Dy O O Rb Rb O O Dy Dy O O Rb Rb O O Dy Dy O O Rb Rb O O Dy Dy O O Rb Rb O O Dy Dy O O Rb", "substrate_atoms": 80, "positions_from_the_learned_potential_A": [[1.5, 8.56, 7.27], [2.68, 1.99, 8.11], [2.7, 6.4, 8.17], [1.28, 4.32, 7.42], [4.77, 6.37, 9.8], [0.08, 8.69, 9.74], [0.04, 4.2, 9.79], [4.76, 2.04, 9.95], [1.57, 4.15, 12.0], [3.14, 6.47, 12.08], [3.14, 1.99, 12.08], [1.57, 8.79, 12.16], [4.71, 1.94, 14.24], [0.0, 4.26, 14.32], [0.0, 8.74, 14.32], [4.71, 6.58, 14.4], [1.57, 8.7, 16.48], [3.14, 2.06, 16.56], [3.14, 6.54, 16.56], [1.57, 4.38, 16.64], [4.71, 6.5, 18.72], [0.0, 8.82, 18.8], [0.0, 4.34, 18.8], [4.71, 2.17, 18.88], [1.57, 4.29, 20.96], [3.14, 6.61, 21.04], [3.14, 2.13, 21.04], [1.57, 8.93, 21.12], [4.69, 2.08, 23.23], [6.28, 4.38, 23.26], [6.26, 8.88, 23.24], [4.71, 6.7, 23.38], [1.58, 8.81, 25.4], [3.22, 2.16, 25.64], [3.15, 6.66, 25.56], [1.59, 4.48, 25.59], [4.41, 6.54, 27.95], [5.74, 17.84, 27.14], [5.77, 4.45, 27.13], [4.65, 2.31, 28.14], [1.5, 17.52, 7.27], [2.68, 10.96, 8.11], [2.7, 15.37, 8.17], [1.28, 13.28, 7.42], [4.77, 15.33, 9.8], [0.08, 17.65, 9.74], [0.04, 13.16, 9.79], [4.76, 11.01, 9.95], [1.57, 13.11, 12.0], [3.14, 15.43, 12.08], [3.14, 10.95, 12.08], [1.57, 17.75, 12.16], [4.71, 10.91, 14.24], [0.0, 13.23, 14.32], [0.0, 17.71, 14.32], [4.71, 15.54, 14.4], [1.57, 17.66, 16.48], [3.14, 11.02, 16.56], [3.14, 15.5, 16.56], [1.57, 13.34, 16.64], [4.71, 15.46, 18.72], [0.0, 17.78, 18.8], [0.0, 13.3, 18.8], [4.71, 11.14, 18.88], [1.57, 13.26, 20.96], [3.14, 15.57, 21.04], [3.14, 11.09, 21.04], [1.57, 17.89, 21.12], [4.69, 11.03, 23.23], [6.28, 13.33, 23.26], [6.27, 17.84, 23.24], [4.72, 15.66, 23.37], [1.59, 17.78, 25.39], [3.22, 11.1, 25.65], [3.16, 15.61, 25.55], [1.6, 13.43, 25.58], [4.43, 15.49, 27.91], [5.73, 8.88, 27.17], [5.78, 13.39, 27.12], [4.65, 11.26, 28.16], [1.85, 4.88, 48.73], [3.75, 4.87, 46.81], [0.74, 3.08, 46.94], [5.87, 4.87, 45.87], [2.77, 6.67, 45.74], [1.68, 4.87, 44.66], [4.89, 6.66, 44.71], [0.65, 3.08, 42.63], [3.8, 4.88, 42.63], [2.75, 3.08, 40.56], [5.89, 4.88, 40.56], [4.85, 6.67, 39.46], [1.7, 4.88, 39.46], [0.66, 6.67, 38.37], [3.8, 4.88, 38.37], [5.89, 4.88, 36.3], [2.75, 3.08, 36.3], [1.72, 4.88, 34.34], [4.81, 3.09, 34.29], [3.83, 4.88, 33.08], [0.65, 6.67, 33.19], [5.95, 4.87, 32.15], [2.68, 6.67, 32.05], [1.63, 4.85, 30.14], [1.85, 8.46, 48.73], [3.75, 8.46, 46.81], [0.74, 6.67, 46.94], [5.87, 8.46, 45.87], [2.77, 10.25, 45.74], [1.68, 8.46, 44.66], [4.89, 10.25, 44.71], [0.65, 6.67, 42.63], [3.8, 8.46, 42.63], [2.75, 6.67, 40.56], [5.89, 8.46, 40.56], [4.85, 10.25, 39.46], [1.7, 8.46, 39.46], [0.66, 10.25, 38.37], [3.8, 8.46, 38.37], [5.89, 8.46, 36.3], [2.75, 6.67, 36.3], [1.72, 8.46, 34.33], [4.81, 6.67, 34.27], [3.84, 8.46, 33.08], [0.65, 10.25, 33.2], [5.95, 8.47, 32.14], [2.67, 10.25, 32.05], [1.68, 8.46, 30.16], [1.85, 12.05, 48.73], [3.75, 12.04, 46.81], [0.74, 10.25, 46.94], [5.87, 12.04, 45.87], [2.77, 13.84, 45.74], [1.68, 12.04, 44.66], [4.89, 13.83, 44.71], [0.65, 10.25, 42.63], [3.8, 12.05, 42.63], [2.75, 10.25, 40.56], [5.89, 12.05, 40.56], [4.85, 13.84, 39.46], [1.7, 12.05, 39.46], [0.66, 13.84, 38.37], [3.8, 12.05, 38.37], [5.89, 12.05, 36.3], [2.75, 10.25, 36.3], [1.72, 12.04, 34.34], [4.8, 10.24, 34.28], [3.83, 12.05, 33.08], [0.64, 13.84, 33.23], [5.94, 12.05, 32.18], [2.66, 13.84, 32.07], [1.57, 12.06, 30.19], [1.85, 15.63, 48.73], [3.75, 15.63, 46.81], [0.74, 13.84, 46.94], [5.87, 15.63, 45.87], [2.77, 17.42, 45.74], [1.68, 15.63, 44.66], [4.89, 17.42, 44.71], [0.65, 13.84, 42.63], [3.8, 15.63, 42.63], [2.75, 13.84, 40.56], [5.89, 15.63, 40.56], [4.85, 17.42, 39.46], [1.7, 15.63, 39.46], [0.66, 17.42, 38.37], [3.8, 15.63, 38.37], [5.89, 15.63, 36.3], [2.75, 13.84, 36.3], [1.71, 15.63, 34.35], [4.8, 13.83, 34.29], [3.81, 15.63, 33.08], [0.64, 17.42, 33.23], [5.93, 15.63, 32.2], [2.66, 17.42, 32.07], [1.46, 15.62, 30.19], [1.85, 1.29, 48.73], [3.75, 1.29, 46.81], [0.74, 17.42, 46.94], [5.87, 1.29, 45.87], [2.77, 3.08, 45.74], [1.68, 1.29, 44.66], [4.89, 3.08, 44.71], [0.65, 17.42, 42.63], [3.8, 1.29, 42.63], [2.75, 17.42, 40.56], [5.89, 1.29, 40.56], [4.85, 3.08, 39.46], [1.7, 1.29, 39.46], [0.66, 3.08, 38.37], [3.8, 1.29, 38.37], [5.89, 1.29, 36.3], [2.75, 17.42, 36.3], [1.72, 1.29, 34.35], [4.79, 17.43, 34.29], [3.82, 1.29, 33.1], [0.64, 3.09, 33.21], [5.94, 1.29, 32.18], [2.67, 3.08, 32.06], [1.61, 1.3, 30.2]], "relaxed_positions_A": [[1.5, 8.56, 7.27], [2.68, 1.99, 8.11], [2.7, 6.4, 8.17], [1.28, 4.32, 7.42], [4.77, 6.37, 9.8], [0.08, 8.69, 9.74], [0.04, 4.2, 9.79], [4.76, 2.04, 9.95], [1.57, 4.15, 12.0], [3.14, 6.47, 12.08], [3.14, 1.99, 12.08], [1.57, 8.79, 12.16], [4.71, 1.94, 14.24], [0.0, 4.26, 14.32], [0.0, 8.74, 14.32], [4.71, 6.58, 14.4], [1.57, 8.7, 16.48], [3.14, 2.06, 16.56], [3.14, 6.54, 16.56], [1.57, 4.38, 16.64], [4.71, 6.5, 18.72], [0.0, 8.82, 18.8], [0.0, 4.34, 18.8], [4.71, 2.17, 18.88], [1.57, 4.29, 20.96], [3.14, 6.61, 21.04], [3.14, 2.13, 21.04], [1.57, 8.93, 21.12], [4.66, 2.06, 23.26], [6.26, 4.36, 23.26], [6.27, 8.88, 23.26], [4.71, 6.71, 23.38], [1.57, 8.81, 25.43], [3.21, 2.15, 25.7], [3.17, 6.66, 25.58], [1.6, 4.48, 25.57], [4.39, 6.53, 27.98], [5.69, 17.84, 27.2], [5.74, 4.45, 27.09], [4.63, 2.33, 28.19], [1.5, 17.52, 7.27], [2.68, 10.96, 8.11], [2.7, 15.37, 8.17], [1.28, 13.28, 7.42], [4.77, 15.33, 9.8], [0.08, 17.65, 9.74], [0.04, 13.16, 9.79], [4.76, 11.01, 9.95], [1.57, 13.11, 12.0], [3.14, 15.43, 12.08], [3.14, 10.95, 12.08], [1.57, 17.75, 12.16], [4.71, 10.91, 14.24], [0.0, 13.23, 14.32], [0.0, 17.71, 14.32], [4.71, 15.54, 14.4], [1.57, 17.66, 16.48], [3.14, 11.02, 16.56], [3.14, 15.5, 16.56], [1.57, 13.34, 16.64], [4.71, 15.46, 18.72], [0.0, 17.78, 18.8], [0.0, 13.3, 18.8], [4.71, 11.14, 18.88], [1.57, 13.26, 20.96], [3.14, 15.57, 21.04], [3.14, 11.09, 21.04], [1.57, 17.89, 21.12], [4.67, 11.02, 23.25], [6.26, 13.33, 23.27], [6.28, 17.85, 23.27], [4.71, 15.67, 23.38], [1.57, 17.78, 25.45], [3.22, 11.1, 25.69], [3.17, 15.62, 25.57], [1.61, 13.43, 25.57], [4.4, 15.47, 27.96], [5.69, 8.86, 27.17], [5.76, 13.38, 27.1], [4.64, 11.25, 28.18], [1.84, 4.87, 48.72], [3.74, 4.87, 46.8], [0.74, 3.08, 46.92], [5.87, 4.87, 45.86], [2.77, 6.66, 45.72], [1.67, 4.87, 44.64], [4.89, 6.66, 44.7], [0.65, 3.08, 42.61], [3.79, 4.88, 42.61], [2.75, 3.08, 40.55], [5.89, 4.87, 40.55], [4.84, 6.67, 39.45], [1.7, 4.88, 39.45], [0.65, 6.67, 38.35], [3.79, 4.88, 38.35], [5.89, 4.88, 36.29], [2.75, 3.08, 36.29], [1.73, 4.88, 34.26], [4.8, 3.08, 34.19], [3.83, 4.88, 33.04], [0.65, 6.67, 33.17], [5.95, 4.87, 32.12], [2.66, 6.67, 32.01], [1.61, 4.86, 30.17], [1.84, 8.46, 48.72], [3.74, 8.46, 46.8], [0.74, 6.66, 46.92], [5.87, 8.46, 45.86], [2.77, 10.25, 45.72], [1.67, 8.46, 44.64], [4.89, 10.25, 44.7], [0.65, 6.67, 42.61], [3.79, 8.46, 42.61], [2.75, 6.67, 40.55], [5.89, 8.46, 40.55], [4.84, 10.25, 39.45], [1.7, 8.46, 39.45], [0.65, 10.25, 38.35], [3.79, 8.46, 38.35], [5.89, 8.46, 36.29], [2.75, 6.67, 36.29], [1.73, 8.46, 34.26], [4.8, 6.67, 34.19], [3.84, 8.46, 33.05], [0.64, 10.25, 33.17], [5.96, 8.46, 32.11], [2.66, 10.26, 32.01], [1.67, 8.47, 30.18], [1.84, 12.04, 48.72], [3.74, 12.04, 46.8], [0.74, 10.25, 46.92], [5.87, 12.04, 45.86], [2.77, 13.83, 45.72], [1.67, 12.04, 44.64], [4.89, 13.83, 44.7], [0.65, 10.25, 42.61], [3.79, 12.05, 42.61], [2.75, 10.25, 40.55], [5.89, 12.04, 40.55], [4.84, 13.84, 39.45], [1.7, 12.05, 39.45], [0.65, 13.84, 38.35], [3.79, 12.04, 38.35], [5.89, 12.05, 36.29], [2.75, 10.25, 36.29], [1.72, 12.04, 34.27], [4.8, 10.25, 34.19], [3.82, 12.05, 33.04], [0.63, 13.84, 33.2], [5.95, 12.05, 32.13], [2.64, 13.84, 32.03], [1.58, 12.07, 30.2], [1.84, 15.63, 48.72], [3.74, 15.63, 46.8], [0.74, 13.83, 46.92], [5.87, 15.63, 45.86], [2.77, 17.42, 45.72], [1.67, 15.63, 44.64], [4.89, 17.42, 44.7], [0.65, 13.84, 42.61], [3.79, 15.63, 42.61], [2.75, 13.84, 40.55], [5.89, 15.63, 40.55], [4.84, 17.42, 39.45], [1.7, 15.63, 39.45], [0.65, 17.42, 38.35], [3.79, 15.63, 38.35], [5.89, 15.63, 36.29], [2.75, 13.84, 36.29], [1.72, 15.63, 34.28], [4.79, 13.83, 34.2], [3.81, 15.63, 33.04], [0.63, 17.42, 33.2], [5.93, 15.63, 32.16], [2.65, 17.42, 32.02], [1.47, 15.63, 30.2], [1.84, 1.29, 48.72], [3.74, 1.29, 46.8], [0.74, 17.42, 46.92], [5.87, 1.29, 45.86], [2.77, 3.08, 45.72], [1.67, 1.29, 44.64], [4.89, 3.08, 44.7], [0.65, 17.42, 42.61], [3.79, 1.29, 42.61], [2.75, 17.42, 40.55], [5.89, 1.29, 40.55], [4.84, 3.08, 39.45], [1.7, 1.29, 39.45], [0.65, 3.08, 38.35], [3.79, 1.29, 38.35], [5.89, 1.29, 36.29], [2.75, 17.42, 36.29], [1.72, 1.29, 34.27], [4.79, 17.43, 34.2], [3.82, 1.29, 33.05], [0.64, 3.08, 33.18], [5.95, 1.29, 32.12], [2.66, 3.08, 32.01], [1.6, 1.28, 30.2]], "largest_force_eV_per_A": 0.021}, "notes_on_the_results": {"warnings": ["r²SCAN inverts InGaSb₂'s bands, at least with spin–orbit coupling, so its shifts are those of its p and s levels at Γ, which were told apart once beforehand. Its edges are less sure for that.", "In the slab of RbDyO₂, the elements' potentials have shifted from the bulk's by amounts that differ by 0.56 eV, and their mean places its edges.", "Alone, the slab of RbDyO₂ has states deep in its gap, as a face that isn't fully reconstructed does. Its bare levels, the dipole and the work may therefore be far from a real surface's, and so may the line-up where the crystals hardly bond.", "In r²SCAN's narrower gaps the two crystals' bands overlap, so charge that passes between them may make the offsets too small."]}, "run_times": ["structure search with the learned potential PET-MAD and D3 (200 atoms): 180 s on 16 vCPUs (Intel Xeon).", "r²SCAN+rVV10 potentials and edges of a bulk crystal in our DFT code, 2 runs (4 atoms): 4 to 6 s each on 16 vCPUs (AMD EPYC).", "HSE06 band edges of a bulk crystal in our DFT code (4 atoms): 6 s on 16 vCPUs (AMD EPYC).", "HSE06 band edges of a bulk crystal in our DFT code (4 atoms): 16 s on 16 vCPUs (AMD EPYC).", "r²SCAN+rVV10 relaxation of a slab in our DFT code (200 atoms): 1,178 s on 60 vCPUs (AMD EPYC).", "r²SCAN+rVV10 single point of a slab in our DFT code, 3 runs (80 to 200 atoms): 69 to 890 s each on 16 vCPUs (AMD EPYC).", "r²SCAN+rVV10 relaxation of a slab in our DFT code, 2 runs (80 to 120 atoms): 143 to 352 s each on 16 vCPUs (AMD EPYC, Intel Xeon).", "r²SCAN+rVV10 relaxation of a slab in our DFT code, with no result as it stopped with an error, 2 runs: 1,581 to 1,680 s each on 16 vCPUs (Intel Xeon)."]}